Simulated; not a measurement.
{"material": "C2/m CuAl(001) on P6₃/mmc K₃P(10-10)", "family": "metals on semiconductors and insulators", "design": {"substrate": "K3P", "film": "CuAl", "fit": 1}, "method": "One abrupt interface between two stoichiometric slabs in vacuum, at 0 K, with the film strained to the substrate. Indices are on the axes of each space group's standard setting. Each crystal was relaxed beforehand in r²SCAN+rVV10 in VASP. The learned potential PET-MAD ranked its faces and endings, and with D3 chose the arrangement, and but for magnetic metals and some other magnets set the film's thinning and inner displacements and each slab's far face, which DFT holds as they are. r²SCAN+rVV10 in our DFT code (PAW, 480 eV, dipole correction) relaxed up to 6 Å on each side of the interface, and the same atoms of each slab alone, for up to three pairs of endings. The values are those of the pair with the highest work of separation less the cost of its two cuts, which is the potential's less what the bare slabs gain in DFT. Band edges are those of the unstrained bulk crystals in HSE06, plus any spin–orbit shift from r²SCAN in VASP, lined up by the atoms' potentials in each slab's middle, and followed to the interface along any field there.", "check_against_measurements": {"summary": "The barriers were compared with published measurements on 249 pairs, whatever face was measured and with a pair's two barriers related by its measured gap, and were 0.45 eV off for electrons and 0.53 for holes (root mean square), with the largest misses on wide gaps. Their differences between two substrates under one metal beat predicting none, though for electrons only narrowly without the gaps of over 5 eV, but those between two metals on one substrate didn't: they were 0.44 eV off against 0.38, though 70% of those measured at 0.2 eV or more had the right sign. The works were compared with those of 62 pairs, mostly from liquid drops on ceramics or glass and then raised by 28% (the median by which the solid metals' calculated surface energies exceed their liquids' measured surface tensions), and were 0.76 J/m² too high on average, most of all on nitrides, SiC and diamond, and their differences were worse than predicting none (1.04 against 0.54 J/m²). The dipole is unchecked. Where two metals' barriers were calculated to differ by 0.65 eV or more, the measured difference was typically a third of that, so a ranking of metals is the calculation's, and may not hold in real contacts. The 25 electron barriers that were calculated at 0.6 eV or less, with 1.5 eV or more for holes, were 0.5 eV too low on average. About a fifth of the library was added after this comparison: most of its magnets, ordered alloys and semimetals, every crystal of over 24 atoms, and those with Pr, Nd or a noble gas. Eleven electron barriers with those metals, seven of them Cr's, were then 0.77 eV off, or 0.43 without Cr on BN, which was 2.2 eV too low. Three more were stopped unfinished.", "properties": {"electron barrier": {"bar": "missed, with an error in a change of substrate of 0.63 eV, against a bar of 0.40 and 1.31 for predicting no change", "least_change_taken_as_resolved": "0.65 eV"}, "hole barrier": {"bar": "missed, with an error in a change of substrate of 0.80 eV, against a bar of 0.40 and 1.71 for predicting no change", "least_change_taken_as_resolved": "0.8 eV"}}, "failed": {"a barrier's change between two metals on one substrate": "an error of 0.44 eV, against a bar of 0.40 and 0.38 for predicting no change", "work of separation": "an error in a change of 1.04 J/m², against a bar of 0.45 and 0.54 for predicting no change"}}, "known_limit": "Against measurements of liquid metals on crystals with a gap, this method's works of separation did worse than predicting no change. They are those of ideal, clean faces, and can be many times the measured ones, above all on diamond, SiC and nitrides.", "warnings": ["Nothing tests how far the two crystals would react in time, or whether this interface could be grown. Other faces, endings or oxygen contents can give very different values."], "caution": "Some of these results are doubtful; see the notes after them.", "substrate": {"formula": "K3P", "space_group": "P6_3/mmc", "lattice_lengths_A": [5.642, 5.642, 9.967], "face": "(10-10)", "cells_in_the_ending": 1, "outer_planes_before_relaxing": "K, K₂P at 1.6 Å (the cut goes through a plane of K₂, and leaves it partly filled, with K)", "on_the_relaxed_bare_face": "each element's outermost atom lies at a depth of 0.0 Å for K and 1.8 Å for P", "hse06_gap_eV": 0.87, "r2scan_rvv10_gap_without_spin_orbit_coupling_eV": 0.59, "spin_orbit_coupling_included": false, "bare_ionisation_energy_eV": 2.44, "bare_electron_affinity_eV": 1.57}, "film": {"formula": "CuAl", "space_group": "C2/m", "lattice_lengths_A": [11.932, 4.062, 6.834], "face": "(001)", "cells_in_the_ending": 1, "outer_planes_before_relaxing": "Cu₂, Al₂ at 1.4 Å, Al at 1.7 Å, Cu₂ at 3.0 Å", "on_the_relaxed_bare_face": "each element's outermost atom lies at a depth of 0.0 Å for Cu and 1.3 Å for Al", "note": "The lattice lengths are the unstrained crystal's, and the bare levels the strained film's.", "bare_work_function_eV": 4.49}, "fit": "5 cells of CuAl(001) on 2 of K₃P(10-10), with [150] along [1-210], in 112.5 Å² and 230 atoms; the film is strained by −2.8% and −4.6% in the plane and +3.4% along its normal", "values": {"electron_barrier_eV": 0.28, "hole_barrier_eV": 0.6, "work_of_separation_J_per_m2": 1.3, "shortest_distance_across_A": 2.22, "interface_dipole_eV": 2.64}, "standard_errors": {}, "definitions": {"electron_barrier_eV": "The substrate's conduction edge less the Fermi level.", "hole_barrier_eV": "The Fermi level less the substrate's valence edge.", "work_of_separation_J_per_m2": "The energy to part the interface into two relaxed slabs, with the film still strained.", "shortest_distance_across_A": "The shortest distance between an atom of the substrate and one of the film.", "interface_dipole_eV": "How far joining raises the film's levels against the substrate's, from where a common vacuum level puts them."}, "search": ["the learned potential PET-MAD, with D3's dispersion, relaxed 30 placings of 3 pairs of endings, and has a work of separation of 1.41 J/m² for this one", "K₃P ends, before relaxing and in one cell of its face, in K, K₂P at 1.6 Å (the cut goes through a plane of K₂, and leaves it partly filled, with K)", "CuAl ends, before relaxing and in one cell of its face, in Cu₂, Al₂ at 1.4 Å, Al at 1.7 Å, Cu₂ at 3.0 Å"], "other_endings": ["in the same DFT with CuAl ending in Cu₂, CuAl₂ at 1.3 Å, Cu₂ at 2.7 Å, which ranks 0.06 J/m² behind: electron barrier 0.08 eV, hole barrier 0.79 eV, dipole +3.15 eV and work of separation 1.30 J/m², with a bare work function of 4.80 eV for CuAl and Cu–P nearest across (its joined cell's furthest atom, of K, moved 2.75 Å; less sure, for a rearranged joined cell)", "in the same DFT with CuAl ending in CuAl₂, Cu₂ at 1.3 Å, Al₂ at 2.7 Å, which ranks 0.53 J/m² behind: electron barrier 0.05 eV, hole barrier 0.82 eV, dipole +2.33 eV and work of separation 0.77 J/m², with a bare work function of 3.94 eV for CuAl and Al–P nearest across (its joined cell's furthest atom, of K, moved 2.38 Å; less sure, for charge in r²SCAN's own bands and a rearranged joined cell)"], "bonding": "shortest distance across 2.22 Å (Cu–P, the film's atom first); contacts within 1.17 times their covalent radii and 0.7 Å of both atoms' shortest: Cu–P 4.4 per nm² at 2.22–2.40 Å, Cu–K 13.3 per nm² at 3.12–3.74 Å, Al–K 12.4 per nm² at 3.50–3.77 Å", "structure": {"cell_A": [[-11.284, 0.0, 0.0], [-5.642, -9.967, 0.0], [0.0, 0.0, 56.0]], "symbols": "K K K P K K P K K K K P K K P K K K K P K K P K K K K P K K P K K K K P K K P K K K K P K K P K K K K P K K P K K K K P K K P K K K K P K K P K K K K P K K P K Al Cu Al Cu Cu Al Al Al Cu Cu Al Cu Al Cu Cu Al Al Al Cu Cu Al Cu Al Cu Cu Al Al Al Cu Cu Al Cu Al Cu Cu Al Al Al Cu Cu Al Cu Al Cu Cu Al Al Al Cu Cu Al Cu Al Cu Cu Al Al Al Cu Cu Al Cu Al Cu Cu Al Al Al Cu Cu Al Cu Al Cu Cu Al Al Al Cu Cu Al Cu Al Cu Cu Al Al Al Cu Cu Al Cu Al Cu Cu Al Al Al Cu Cu Al Cu Al Cu Cu Al Al Al Cu Cu Al Cu Al Cu Cu Al Al Al Cu Cu Al Cu Al Cu Cu Al Al Al Cu Cu Al Cu Al Cu Cu Al Al Al Cu Cu Al Cu Al Cu Cu Al Al Al Cu Cu", "substrate_atoms": 80, "positions_from_the_learned_potential_A": [[-8.46, -2.49, 7.22], [-5.65, -5.72, 8.74], [-5.64, -9.23, 8.75], [-5.65, -2.5, 8.99], [-8.47, -4.2, 10.54], [-8.47, -0.79, 10.55], [-8.47, -7.48, 10.37], [-5.64, -2.5, 12.21], [-5.65, -7.48, 12.04], [-8.46, -5.79, 13.78], [-8.46, -9.16, 13.78], [-8.46, -2.49, 13.78], [-11.28, -4.18, 15.41], [-11.28, -0.81, 15.41], [-11.28, -7.48, 15.41], [-8.46, -2.49, 17.03], [-8.46, -7.48, 17.03], [-5.64, -5.79, 18.66], [-5.64, -9.16, 18.66], [-5.64, -2.49, 18.66], [-8.46, -4.18, 20.29], [-8.46, -0.81, 20.29], [-8.46, -7.48, 20.29], [-5.64, -2.49, 21.92], [-5.64, -7.48, 21.92], [-8.46, -5.79, 23.55], [-8.46, -9.16, 23.55], [-8.46, -2.49, 23.55], [-11.28, -4.18, 25.18], [-11.28, -0.81, 25.18], [-11.28, -7.48, 25.18], [-8.46, -2.54, 26.86], [-8.26, -7.97, 26.87], [-6.53, -4.78, 29.42], [-15.96, -9.96, 29.34], [-5.51, -2.23, 28.13], [-10.64, -3.1, 31.07], [-6.98, -1.65, 31.08], [-9.11, -5.76, 31.19], [-9.58, -9.12, 31.14], [-2.82, -2.49, 7.22], [-11.29, -5.72, 8.74], [-11.29, -9.23, 8.75], [-11.29, -2.5, 8.99], [-2.83, -4.2, 10.54], [-2.82, -0.79, 10.55], [-14.11, -7.48, 10.37], [-11.28, -2.5, 12.21], [-11.29, -7.48, 12.04], [-14.1, -5.79, 13.78], [-14.1, -9.16, 13.78], [-2.82, -2.49, 13.78], [-5.64, -4.18, 15.41], [-5.64, -0.81, 15.41], [-5.64, -7.48, 15.41], [-2.82, -2.49, 17.03], [-14.1, -7.48, 17.03], [-11.28, -5.79, 18.66], [-11.28, -9.16, 18.66], [-11.28, -2.49, 18.66], [-2.82, -4.18, 20.29], [-2.82, -0.81, 20.29], [-14.1, -7.48, 20.29], [-11.28, -2.49, 21.92], [-11.28, -7.48, 21.92], [-14.1, -5.79, 23.55], [-14.1, -9.16, 23.55], [-2.82, -2.49, 23.55], [-5.64, -4.18, 25.18], [-5.64, -0.81, 25.18], [-5.64, -7.48, 25.18], [-2.86, -2.81, 26.63], [-14.38, -7.0, 26.99], [-10.92, -5.68, 28.54], [-11.88, -9.2, 28.19], [-11.4, -2.63, 28.04], [-13.82, -5.36, 31.15], [-2.77, -2.04, 29.83], [-13.46, -8.43, 30.82], [-6.0, -7.52, 31.39], [-13.02, -6.95, 48.78], [-4.13, -6.71, 48.77], [-7.65, -0.52, 48.7], [-14.38, -8.55, 47.52], [-11.94, -8.88, 47.47], [-4.18, -6.66, 46.17], [-12.82, -7.33, 45.92], [-7.92, -0.03, 45.68], [-13.71, -5.77, 44.41], [-14.63, -8.12, 44.38], [-5.57, -0.2, 43.07], [-13.59, -9.95, 43.06], [-12.6, -7.72, 43.04], [-13.69, -5.8, 41.74], [-14.6, -8.15, 41.67], [-13.63, -9.91, 40.39], [-4.21, -6.59, 40.16], [-12.85, -7.26, 39.93], [-11.87, -9.02, 38.65], [-7.14, -1.4, 38.58], [-13.89, -9.44, 37.29], [-12.88, -7.22, 37.29], [-3.98, -7.0, 37.26], [-11.88, -9.03, 35.96], [-7.14, -1.42, 35.91], [-12.91, -7.16, 34.58], [-13.65, -9.85, 34.33], [-4.23, -6.55, 34.18], [-14.57, -8.29, 32.8], [-12.13, -8.58, 32.71], [-5.12, -8.94, 48.78], [-7.52, -8.71, 48.77], [-11.03, -2.51, 48.7], [-0.84, -0.57, 47.52], [-9.68, -0.9, 47.47], [-7.56, -8.65, 46.17], [-16.2, -9.32, 45.92], [-11.31, -2.02, 45.68], [-5.81, -7.76, 44.41], [-1.09, -0.14, 44.38], [-8.95, -2.2, 43.07], [-11.34, -1.97, 43.06], [-15.98, -9.72, 43.04], [-5.79, -7.79, 41.74], [-1.06, -0.18, 41.67], [-11.37, -1.94, 40.39], [-7.6, -8.58, 40.16], [-16.24, -9.25, 39.93], [-9.61, -1.04, 38.65], [-10.53, -3.4, 38.58], [-11.63, -1.46, 37.29], [-16.27, -9.22, 37.29], [-7.38, -8.98, 37.24], [-9.6, -1.06, 35.95], [-10.52, -3.41, 35.95], [-16.3, -9.14, 34.61], [-11.37, -1.9, 34.36], [-7.62, -8.62, 34.29], [-1.05, -0.35, 32.91], [-9.84, -0.65, 32.91], [-2.87, -0.97, 48.78], [-5.26, -0.73, 48.77], [-3.13, -4.51, 48.7], [-4.23, -2.56, 47.52], [-1.78, -2.9, 47.47], [-5.3, -0.68, 46.17], [-2.66, -1.35, 45.92], [-3.41, -4.01, 45.68], [-9.19, -9.75, 44.41], [-4.47, -2.14, 44.38], [-12.34, -4.19, 43.07], [-3.44, -3.96, 43.06], [-2.44, -1.74, 43.04], [-9.18, -9.79, 41.74], [-4.45, -2.17, 41.67], [-3.47, -3.93, 40.39], [-5.34, -0.61, 40.16], [-2.7, -1.28, 39.93], [-13.0, -3.04, 38.65], [-13.91, -5.39, 38.58], [-3.72, -3.46, 37.29], [-2.73, -1.24, 37.3], [-5.12, -1.02, 37.24], [-12.99, -3.06, 35.95], [-13.88, -5.43, 35.93], [-2.81, -1.19, 34.67], [-3.46, -3.95, 34.34], [-5.4, -0.51, 34.13], [-4.37, -2.3, 32.97], [-1.93, -2.66, 32.99], [-6.25, -2.96, 48.78], [-8.65, -2.73, 48.77], [-6.52, -6.5, 48.7], [-7.61, -4.56, 47.52], [-5.17, -4.89, 47.47], [-8.69, -2.67, 46.17], [-6.05, -3.34, 45.92], [-6.79, -6.01, 45.68], [-6.94, -1.78, 44.41], [-7.86, -4.13, 44.38], [-4.44, -6.18, 43.07], [-6.82, -5.96, 43.06], [-5.83, -3.74, 43.04], [-6.92, -1.81, 41.74], [-7.83, -4.16, 41.67], [-6.86, -5.93, 40.39], [-8.72, -2.6, 40.16], [-6.08, -3.27, 39.93], [-5.1, -5.03, 38.65], [-6.01, -7.38, 38.58], [-7.11, -5.45, 37.28], [-6.11, -3.23, 37.28], [-8.49, -3.01, 37.23], [-5.08, -5.04, 35.96], [-5.99, -7.4, 35.96], [-6.16, -3.16, 34.59], [-6.82, -5.85, 34.38], [-8.75, -2.55, 34.13], [-7.89, -4.43, 32.78], [-5.3, -4.64, 32.9], [-9.64, -4.95, 48.78], [-12.03, -4.72, 48.77], [-9.9, -8.49, 48.7], [-11.0, -6.55, 47.52], [-8.55, -6.88, 47.47], [-12.07, -4.66, 46.17], [-9.43, -5.34, 45.92], [-10.18, -8.0, 45.68], [-10.32, -3.77, 44.41], [-11.24, -6.12, 44.38], [-7.82, -8.18, 43.07], [-10.21, -7.95, 43.06], [-9.21, -5.73, 43.04], [-10.3, -3.81, 41.74], [-11.22, -6.16, 41.67], [-10.24, -7.92, 40.39], [-12.11, -4.6, 40.16], [-9.47, -5.26, 39.93], [-8.49, -7.02, 38.65], [-9.4, -9.38, 38.58], [-10.5, -7.44, 37.28], [-9.49, -5.23, 37.3], [-11.88, -5.01, 37.24], [-8.48, -7.03, 35.92], [-9.43, -9.39, 35.95], [-9.5, -5.14, 34.69], [-10.33, -7.88, 34.33], [-12.09, -4.57, 34.17], [-10.92, -6.16, 32.73], [-8.59, -6.8, 33.08]], "relaxed_positions_A": [[-8.46, -2.49, 7.22], [-5.65, -5.72, 8.74], [-5.64, -9.23, 8.75], [-5.65, -2.5, 8.99], [-8.47, -4.2, 10.54], [-8.47, -0.79, 10.55], [-8.47, -7.48, 10.37], [-5.64, -2.5, 12.21], [-5.65, -7.48, 12.04], [-8.46, -5.79, 13.78], [-8.46, -9.16, 13.78], [-8.46, -2.49, 13.78], [-11.28, -4.18, 15.41], [-11.28, -0.81, 15.41], [-11.28, -7.48, 15.41], [-8.46, -2.49, 17.03], [-8.46, -7.48, 17.03], [-5.64, -5.79, 18.66], [-5.64, -9.16, 18.66], [-5.64, -2.49, 18.66], [-8.46, -4.18, 20.29], [-8.46, -0.81, 20.29], [-8.46, -7.48, 20.29], [-5.64, -2.49, 21.92], [-5.64, -7.48, 21.92], [-8.46, -5.79, 23.55], [-8.46, -9.16, 23.55], [-8.46, -2.49, 23.55], [-11.28, -4.18, 25.18], [-11.28, -0.81, 25.18], [-11.28, -7.48, 25.18], [-8.47, -2.57, 26.83], [-8.26, -7.93, 26.87], [-6.56, -4.69, 29.52], [-15.95, -9.95, 29.28], [-5.55, -2.15, 28.15], [-10.64, -3.04, 31.09], [-7.02, -1.6, 31.09], [-9.15, -5.69, 31.25], [-9.56, -9.14, 31.12], [-2.82, -2.49, 7.22], [-11.29, -5.72, 8.74], [-11.29, -9.23, 8.75], [-11.29, -2.5, 8.99], [-2.83, -4.2, 10.54], [-2.82, -0.79, 10.55], [-14.11, -7.48, 10.37], [-11.28, -2.5, 12.21], [-11.29, -7.48, 12.04], [-14.1, -5.79, 13.78], [-14.1, -9.16, 13.78], [-2.82, -2.49, 13.78], [-5.64, -4.18, 15.41], [-5.64, -0.81, 15.41], [-5.64, -7.48, 15.41], [-2.82, -2.49, 17.03], [-14.1, -7.48, 17.03], [-11.28, -5.79, 18.66], [-11.28, -9.16, 18.66], [-11.28, -2.49, 18.66], [-2.82, -4.18, 20.29], [-2.82, -0.81, 20.29], [-14.1, -7.48, 20.29], [-11.28, -2.49, 21.92], [-11.28, -7.48, 21.92], [-14.1, -5.79, 23.55], [-14.1, -9.16, 23.55], [-2.82, -2.49, 23.55], [-5.64, -4.18, 25.18], [-5.64, -0.81, 25.18], [-5.64, -7.48, 25.18], [-2.86, -2.58, 26.64], [-14.39, -6.93, 26.98], [-10.95, -5.68, 28.56], [-11.91, -9.15, 28.12], [-11.41, -2.63, 28.06], [-13.75, -5.38, 31.23], [-2.82, -2.15, 29.85], [-13.44, -8.42, 30.83], [-5.97, -7.52, 31.35], [-13.02, -6.96, 48.83], [-4.13, -6.73, 48.82], [-7.64, -0.53, 48.75], [-14.38, -8.56, 47.57], [-11.93, -8.89, 47.53], [-4.17, -6.67, 46.22], [-12.81, -7.34, 45.98], [-7.92, -0.04, 45.74], [-13.7, -5.78, 44.46], [-14.62, -8.13, 44.43], [-5.56, -0.22, 43.12], [-13.59, -9.96, 43.11], [-12.59, -7.74, 43.1], [-13.68, -5.81, 41.79], [-14.6, -8.16, 41.72], [-13.62, -9.93, 40.44], [-4.2, -6.6, 40.21], [-12.84, -7.27, 39.98], [-11.86, -9.03, 38.7], [-7.14, -1.42, 38.63], [-13.88, -9.46, 37.32], [-12.87, -7.23, 37.33], [-3.97, -7.0, 37.28], [-11.87, -9.03, 36.0], [-7.13, -1.44, 35.93], [-12.88, -7.16, 34.59], [-13.64, -9.85, 34.37], [-4.22, -6.55, 34.22], [-14.58, -8.31, 32.81], [-12.11, -8.6, 32.72], [-5.12, -8.95, 48.83], [-7.51, -8.72, 48.82], [-11.03, -2.53, 48.75], [-0.84, -0.59, 47.57], [-9.67, -0.92, 47.53], [-7.55, -8.66, 46.22], [-16.19, -9.34, 45.98], [-11.3, -2.03, 45.74], [-5.8, -7.77, 44.46], [-1.08, -0.16, 44.43], [-8.95, -2.21, 43.12], [-11.33, -1.99, 43.11], [-15.98, -9.73, 43.1], [-5.78, -7.81, 41.79], [-1.06, -0.19, 41.72], [-11.36, -1.95, 40.44], [-7.59, -8.6, 40.21], [-16.23, -9.26, 39.98], [-9.61, -1.06, 38.7], [-10.52, -3.41, 38.63], [-11.63, -1.48, 37.34], [-16.26, -9.22, 37.34], [-7.38, -8.99, 37.27], [-9.61, -1.05, 35.99], [-10.51, -3.42, 35.97], [-16.29, -9.13, 34.62], [-11.39, -1.88, 34.41], [-7.6, -8.63, 34.33], [-1.03, -0.35, 32.92], [-9.85, -0.66, 32.93], [-2.86, -0.98, 48.83], [-5.26, -0.75, 48.82], [-3.13, -4.52, 48.75], [-4.22, -2.58, 47.57], [-1.77, -2.91, 47.53], [-5.3, -0.69, 46.22], [-2.65, -1.36, 45.98], [-3.4, -4.03, 45.74], [-9.19, -9.77, 44.46], [-4.47, -2.15, 44.43], [-12.33, -4.2, 43.12], [-3.43, -3.98, 43.11], [-2.44, -1.76, 43.1], [-9.17, -9.8, 41.79], [-4.44, -2.18, 41.72], [-3.46, -3.95, 40.44], [-5.33, -0.62, 40.21], [-2.69, -1.29, 39.98], [-12.99, -3.05, 38.7], [-13.91, -5.4, 38.63], [-3.71, -3.47, 37.32], [-2.73, -1.25, 37.34], [-5.12, -1.03, 37.27], [-12.99, -3.05, 35.97], [-13.87, -5.45, 35.95], [-2.82, -1.19, 34.64], [-3.45, -3.95, 34.37], [-5.41, -0.53, 34.15], [-4.37, -2.34, 32.97], [-1.92, -2.66, 32.99], [-6.25, -2.97, 48.83], [-8.64, -2.74, 48.82], [-6.51, -6.51, 48.75], [-7.61, -4.57, 47.57], [-5.16, -4.9, 47.53], [-8.68, -2.68, 46.22], [-6.04, -3.36, 45.98], [-6.79, -6.02, 45.74], [-6.93, -1.79, 44.46], [-7.85, -4.15, 44.43], [-4.43, -6.2, 43.12], [-6.82, -5.97, 43.11], [-5.82, -3.75, 43.1], [-6.91, -1.83, 41.79], [-7.83, -4.18, 41.72], [-6.85, -5.94, 40.44], [-8.72, -2.62, 40.21], [-6.07, -3.28, 39.98], [-5.09, -5.04, 38.7], [-6.01, -7.4, 38.63], [-7.1, -5.47, 37.31], [-6.11, -3.24, 37.32], [-8.49, -3.0, 37.26], [-5.07, -5.03, 35.99], [-5.98, -7.43, 35.99], [-6.17, -3.18, 34.57], [-6.8, -5.89, 34.4], [-8.75, -2.54, 34.16], [-7.85, -4.42, 32.82], [-5.28, -4.67, 32.91], [-9.63, -4.97, 48.83], [-12.03, -4.73, 48.82], [-9.9, -8.51, 48.75], [-10.99, -6.57, 47.57], [-8.54, -6.9, 47.53], [-12.07, -4.68, 46.22], [-9.42, -5.35, 45.98], [-10.17, -8.01, 45.74], [-10.32, -3.79, 44.46], [-11.24, -6.14, 44.43], [-7.82, -8.19, 43.12], [-10.2, -7.97, 43.11], [-9.21, -5.74, 43.1], [-10.3, -3.82, 41.79], [-11.21, -6.17, 41.72], [-10.23, -7.93, 40.44], [-12.1, -4.61, 40.21], [-9.46, -5.28, 39.98], [-8.48, -7.04, 38.7], [-9.39, -9.39, 38.63], [-10.49, -7.45, 37.31], [-9.49, -5.23, 37.35], [-11.88, -5.0, 37.27], [-8.48, -7.03, 35.97], [-9.41, -9.41, 35.98], [-9.47, -5.16, 34.71], [-10.29, -7.92, 34.34], [-12.08, -4.55, 34.2], [-10.91, -6.18, 32.8], [-8.55, -6.85, 33.05]], "largest_force_eV_per_A": 0.021}, "notes_on_the_results": {"warnings": ["K₃P's bare levels, and so the dipole, are those of its partly filled plane, and may be far from a real surface's. So may the line-up, where the crystals hardly bond.", "The joined cell has rearranged, moving an atom of K in K₃P by 2.7 Å, and another search could end elsewhere.", "The crystals have begun to react or mix, and the values include that. These atoms have lost at least half of their shortest bonds to their own crystal, and are bonded to the other: 1 K of K₃P (from K to Cu)."]}, "run_times": ["structure search with the learned potential PET-MAD and D3 (230 atoms): 670 s on 16 vCPUs (AMD EPYC).", "r²SCAN+rVV10 potentials and edges of a bulk crystal in our DFT code (8 atoms): 7 s on 16 vCPUs (AMD EPYC).", "HSE06 band edges of a bulk crystal in our DFT code (8 atoms): 8 s on 16 vCPUs (AMD EPYC).", "r²SCAN+rVV10 relaxation of a slab in our DFT code, 7 runs (80 to 230 atoms): 100 to 1,621 s each on 16 vCPUs (Intel Xeon).", "r²SCAN+rVV10 single point of a slab in our DFT code, 3 runs (230 atoms): 783 to 910 s each on 60 vCPUs (AMD EPYC, Intel Xeon).", "r²SCAN+rVV10 single point of a slab in our DFT code, 4 runs (80 to 150 atoms): 252 to 587 s each on 16 vCPUs (Intel Xeon)."]}